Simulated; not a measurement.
{"formula": "Fr2ZnS2", "space_group": "Ibam", "property": "band gap", "method": {"name": "HSE06, without phonons or spin–orbit coupling, but for the values that name the coupling", "program": "dft", "known_error": "In our tests on 150 semiconductors to which it gave 1 to 4 eV, HSE06 missed the measured gap by 0.3 eV on average, and was up to about 1 eV too narrow in ionic ones."}, "notes": ["HSE06's band edges were sought on its k-mesh, at points where the ground state's bands lie at or near their edges, and where its own levels pointed to a narrower gap. So a place that symmetry doesn't fix is usually taken from those bands, and is only rough.", "The change that spin–orbit coupling makes to the gap is from HSE06 made self-consistent with it.", "Coordinates of k are in the reciprocal axes of the conventional cell.", "The remaining notes are on the crystal's structure and ground state.", "Nearly all the compounds of Fr from which the hull is built are copies of like elements' compounds, so a missing competing phase is likelier than usual."], "values": {"band_gap_eV": 3.18, "gap_type": "indirect", "valence_top_at": "near k = (0, 0.88, 0.25)", "conduction_bottom_at": "Γ", "least_direct_gap_eV": 3.3, "least_direct_gap_at": "Γ", "band_gap_with_spin_orbit_eV": 3.16, "least_direct_gap_with_spin_orbit_eV": 3.23}, "structure": {"cell": {"a": 7.29, "b": 14.08, "c": 6.403}, "sites": [["Fr", "8j", 0.1685, 0.3493, 0], ["Zn", "4a", 0, 0, 0.25], ["S", "8j", 0.1686, 0.0904, 0]], "relaxed_in": "r²SCAN+rVV10", "starting_structure": "a guess, made by putting other elements into another crystal's structure, with its cell estimated from like compounds, by learned potentials and a fit to DFT's volumes"}, "ground_state": {"method": "r²SCAN+rVV10", "program": "dft", "energy_above_hull_meV_per_atom": 0, "band_gap_eV": 2.65, "band_gap_with_spin_orbit_eV": 2.65, "magnetic_order": "none"}, "run_times": {"this_property": ["HSE06 single point with band energies (10 atoms, 32 k-points, bands at 4 k-points): 24 s on 32 vCPUs (Intel Xeon).", "HSE06 single point with band energies (10 atoms, 16 k-points, bands at 1 k-point): 8 s on 16 vCPUs (AMD EPYC).", "HSE06+SOC single point with band energies (10 atoms, 16 k-points, bands at 1 k-point): 6.5 min on 32 vCPUs (Intel Xeon).", "Together these used 3.7 vCPU-hours."]}}